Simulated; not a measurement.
{"series": "The size of Ag on a site of In in crystals with a gap, at the charge 0", "what_changes": "the host", "about": "These values are gathered from the members' own records, and the series may have further members that aren't given here. A pair of members is compared in the methods that have both. The methods disagree on it if two put it in opposite orders, each by more than any stated margin, and it's otherwise too close to tell if one is within that margin. Signs are counted likewise. A percentage is null where the mean size is within the margin. Agreement between methods doesn't show that they're right.", "quantities": [{"quantity": "the relaxation volume, in Å³", "methods_and_checks": ["Plane-wave PAW DFT, from supercells' stresses, with each method on its own lattice. Against measurements, and as a share of their mean size, HSE06 missed the volumes of 12 dopants in Si, Ge, GaAs and diamond by 20% on average, the pressure shifts of 16 levels in Si, Ge, GaAs and InP by 19%, and the traceless dipoles of 6 defects in Si and diamond by 26%, with every clear sign right. Most of those levels' shifts are largely the band's own. No other host was checked, and so no oxide or nitride."], "members": [{"member": "bixbyite In2O3", "HSE06": 1.0, "DD-r²SCAN": 0.8, "r²SCAN": 1.1}, {"member": "zinc-blende InP", "HSE06": -4.6, "DD-r²SCAN": -5.3, "r²SCAN": -6.2}], "agreement": {"margin": 0.7, "all methods": {"on_each_member's_sign": {"agree": 2, "disagree": 0}, "on_each_pair's_order": {"agree": 1, "disagree": 0}}, "DD-r²SCAN against HSE06": {"on_each_member's_sign": {"agree": 2, "disagree": 0}, "on_each_pair's_order": {"agree": 1, "disagree": 0}, "mean_difference": -0.45, "mean_absolute_difference_as_percent_of_the_mean_size": 16.1, "mean_absolute_difference_in_changes_between_members_as_percent_of_their_mean_size": 8.9}, "r²SCAN against HSE06": {"on_each_member's_sign": {"agree": 2, "disagree": 0}, "on_each_pair's_order": {"agree": 1, "disagree": 0}, "mean_difference": -0.75, "mean_absolute_difference_as_percent_of_the_mean_size": 30.4, "mean_absolute_difference_in_changes_between_members_as_percent_of_their_mean_size": 30.4}}}]}